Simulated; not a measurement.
{"solid": "ScB2", "about": "A crystal that was tested as a rival to conductors in their atomic layer deposition. It may be unstable, or no solid at these temperatures. It was relaxed from a database's structure, with no shaking. No other forms were searched, so this needn't be the lowest or the usual one.", "method": "Plane-wave PAW DFT, with no Hubbard U or spin–orbit coupling. rev-vdW-DF2 made the structures, and the other functionals are single points on those. Each energy had a search for lower electronic states, and is extrapolated to no smearing. optB88-vdW is close kin to rev-vdW-DF2, so their agreement shows little, and RPBE has no dispersion, which leaves layered and molecular crystals strained or unbound. Every functional's thermal terms come from rev-vdW-DF2's harmonic phonons (by phonopy), at a fixed volume, with no electronic, magnetic or configurational entropy. Melting, sublimation and other changes of phase are ignored.", "lab_check": "This sort of solid hasn't been checked against measurements here.", "formation_in_eV_an_atom": {"from": "solid Sc and α-boron", "static_energy": {"rev-vdW-DF2": -0.888, "r²SCAN+rVV10": -0.927, "optB88-vdW": -0.887, "RPBE": -0.816}, "agreement_on_that": "The methods agree on the sign, and range over 0.11 eV an atom, or 13% of their mean.", "enthalpy_at_298_K": {"rev-vdW-DF2": -0.897, "r²SCAN+rVV10": -0.936, "optB88-vdW": -0.896, "RPBE": -0.825}, "free_energy_at_200_°C": {"rev-vdW-DF2": -0.879, "r²SCAN+rVV10": -0.918, "optB88-vdW": -0.878, "RPBE": -0.807}, "free_energy_at_300_°C": {"rev-vdW-DF2": -0.875, "r²SCAN+rVV10": -0.914, "optB88-vdW": -0.875, "RPBE": -0.804}, "free_energy_at_400_°C": {"rev-vdW-DF2": -0.872, "r²SCAN+rVV10": -0.911, "optB88-vdW": -0.872, "RPBE": -0.8}}, "in_rev-vdW-DF2": {"space_group": "P6/mmm (191)", "volume_in_Å³_an_atom": 9.95, "shortest_distances_in_Å": {"B–B": 1.809, "B–Sc": 2.521, "Sc–Sc": 3.134}, "structure": {"cell": {"a_Å": 3.134, "b_Å": 3.134, "c_Å": 3.511, "alpha": 90.0, "beta": 90.0, "gamma": 120.0}, "fractional_positions": "Sc 0.0000 0.0000 0.0000; B 0.6667 0.3333 0.5000; B 0.3333 0.6667 0.5000"}, "phonons": {"atoms_in_the_supercell": 48, "highest_in_cm⁻¹_with_no_LO–TO_splitting": 782, "zero_point_energy_in_eV_an_atom": 0.09, "entropy_at_298_K_in_J/K_a_mole_of_formula_units": 33.4}}, "doubts": ["Some of these results are doubtful; see the notes after them."], "notes_on_the_results": {"doubts": ["r²SCAN+rVV10's value counts from a magnetic state of Sc, which has no moment in rev-vdW-DF2."]}, "run_times": ["rev-vdW-DF2 relaxation of a crystal (3 atoms): 6 s on 16 vCPUs (AMD EPYC).", "rev-vdW-DF2 single point, with a search for lower electronic states (3 atoms): 10 s on 16 vCPUs (AMD EPYC).", "r²SCAN+rVV10 single point, with a search for lower electronic states (3 atoms): 10 s on 16 vCPUs (AMD EPYC).", "optB88-vdW single point, with a search for lower electronic states (3 atoms): 8 s on 16 vCPUs (AMD EPYC).", "RPBE single point, with a search for lower electronic states (3 atoms): 7 s on 16 vCPUs (AMD EPYC).", "rev-vdW-DF2 forces for phonopy's finite displacements, in the DFT code (48 atoms): 25 s on 16 vCPUs (AMD EPYC)."]}